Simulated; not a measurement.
{"material": "P2₁/c As₂Se₃(010) on Fddd Sc₂Te₃(001)", "family": "junctions of semiconductors and insulators", "design": {"substrate": "Sc2Te3", "film": "As2Se3", "fit": 1}, "method": "One abrupt interface between two stoichiometric slabs in vacuum, at 0 K, with the film strained to the substrate. Each crystal was relaxed beforehand in r²SCAN+rVV10 in VASP. The learned potential PET-MAD ranked its faces and endings, and with D3 chose the arrangement, and but for a ferromagnet set the film's thinning and inner displacements and each slab's far face, which DFT holds as they are. r²SCAN+rVV10 in our DFT code (PAW, 480 eV, dipole correction) relaxed up to 6 Å on each side of the interface, and the same atoms of each slab alone, for up to three pairs of endings. The values are those of the pair with the highest work of separation less what its two cuts cost in the potential. Band edges are those of the unstrained bulk crystals in HSE06, plus any spin–orbit shift from r²SCAN in VASP, lined up by the atoms' potentials in each slab's middle, and followed to the interface along any field there.", "check_against_measurements": {"summary": "The valence offsets were compared with published measurements on 103 pairs, whatever face was measured, and the conduction offsets on 40, many of them derived from measured gaps. They were 0.91 and 0.93 eV off (root mean square). Half of the valence offsets were within 0.38 eV, but 19 missed by over 1 eV, and the worst by 3.9 eV. Sorted afterwards, those with a face that is said to be made neutral by a partly filled plane, or with a warning of a field, did no better than predicting no change, and those with a gap of over 6 eV were about 1.2 eV off. The work and the dipole are unchecked. About a fifth of the library was added after this comparison: most of its magnets, ordered alloys and semimetals, every crystal of over 24 atoms, and those with Pr, Nd or a noble gas.", "properties": {"valence offset": {"bar": "missed, with a mean error in a change of 0.92 eV, against a bar of 0.35 and 1.76 for predicting no change", "least_change_taken_as_resolved": "0.95 eV"}, "conduction offset": {"bar": "missed, with a mean error in a change of 0.70 eV, against a bar of 0.35 and 1.42 for predicting no change", "least_change_taken_as_resolved": "0.95 eV"}}}, "warnings": ["Nothing tests whether the two crystals would react, or whether this interface could be grown. Other faces, endings or oxygen contents can give very different values."], "caution": "Some of these results are doubtful; see the notes after them.", "substrate": {"formula": "Sc2Te3", "space_group": "Fddd", "lattice_lengths_A": [8.261, 11.688, 24.725], "face": "(001)", "cells_in_the_ending": 1, "outer_planes_before_relaxing": "ScTe₂, Sc₂Te₂ at 2.1 Å", "hse06_gap_eV": 0.33, "spin_orbit_coupling_included": true, "bare_ionisation_energy_eV": 4.74, "bare_electron_affinity_eV": 4.41}, "film": {"formula": "As2Se3", "space_group": "P2_1/c", "lattice_lengths_A": [4.306, 9.982, 12.828], "face": "(010)", "cells_in_the_ending": 1, "outer_planes_before_relaxing": "Se₂, As₂Se at 1.0 Å, As₂Se at 2.2 Å, Se₂ at 3.0 Å", "hse06_gap_eV": 1.96, "spin_orbit_coupling_included": true, "bare_ionisation_energy_eV": 5.55, "bare_electron_affinity_eV": 3.59}, "fit": "2 cells of As₂Se₃(010) on 2 of Sc₂Te₃(001), with [100] along [100], in 96.6 Å² and 180 atoms; the film is strained by −3.3% and −4.3% in the plane and +2.4% along its normal", "values": {"valence_offset_eV": -1.4, "conduction_offset_eV": 0.24, "work_of_separation_J_per_m2": 0.43, "shortest_distance_across_A": 2.94, "interface_dipole_eV": -0.58, "alignment": "straddling (type I), with the lower conduction edge in Sc₂Te₃ and the higher valence edge in Sc₂Te₃"}, "standard_errors": {}, "definitions": {"valence_offset_eV": "The film's valence edge less the substrate's.", "conduction_offset_eV": "The film's conduction edge less the substrate's.", "work_of_separation_J_per_m2": "The energy to part the interface into two relaxed slabs, with the film still strained.", "shortest_distance_across_A": "The shortest distance between an atom of the substrate and one of the film.", "interface_dipole_eV": "How far joining raises the film's levels against the substrate's, from where a common vacuum level puts them."}, "search": ["the learned potential PET-MAD, with D3's dispersion, relaxed 32 placings, and has a work of separation of 0.45 J/m² for this one", "Sc₂Te₃ ends, before relaxing and in one cell of its face, in ScTe₂, Sc₂Te₂ at 2.1 Å", "As₂Se₃ ends, before relaxing and in one cell of its face, in Se₂, As₂Se at 1.0 Å, As₂Se at 2.2 Å, Se₂ at 3.0 Å"], "other_endings": [], "bonding": "shortest distance across 2.94 Å (Se–Sc, the film's atom first); contacts within 1.17 times their covalent radii and 0.7 Å of both atoms' shortest: Se–Sc 4.1 per nm² at 2.94–3.11 Å", "structure": {"cell_A": [[-4.768, 6.746, 0.0], [-9.545, -6.746, 0.0], [0.0, 0.0, 61.44]], "symbols": "Te Te Sc Sc Te Te Sc Sc Te Te Te Te Sc Sc Te Te Sc Sc Te Te Te Te Sc Sc Te Te Sc Sc Te Te Te Te Sc Sc Te Te Sc Sc Te Te Te Te Sc Sc Te Te Sc Sc Te Te Te Te Sc Sc Te Te Sc Sc Te Te Te Te Sc Sc Te Te Sc Sc Te Te Te Te Sc Sc Te Te Sc Sc Te Te Se Se As As Se Se As As Se Se Se Se As As Se Se As As Se Se Se Se As As Se Se As As Se Se Se Se As As Se Se As As Se Se Se Se As As Se Se As As Se Se Se Se As As Se Se As As Se Se Se Se As As Se Se As As Se Se Se Se As As Se Se As As Se Se Se Se As As Se Se As As Se Se Se Se As As Se Se As As Se Se", "substrate_atoms": 80, "positions_from_the_learned_potential_A": [[-9.68, -1.78, 6.51], [-4.63, 1.78, 6.51], [-11.93, -3.37, 7.06], [-3.58, 0.0, 8.56], [-1.13, 1.58, 8.76], [-13.18, -1.58, 8.76], [-5.96, 3.37, 8.56], [-11.93, -3.37, 10.75], [-4.76, 1.71, 10.68], [-9.55, -1.71, 10.68], [-13.12, -1.69, 12.76], [-1.19, 1.69, 12.76], [-5.96, 3.37, 12.79], [-2.38, 3.37, 14.81], [-9.56, -1.66, 14.82], [-4.75, 1.66, 14.82], [-4.77, 6.75, 14.82], [-5.96, 3.37, 16.84], [-1.19, 1.69, 16.87], [-13.12, -1.69, 16.87], [-4.77, 1.69, 18.94], [-9.54, -1.69, 18.94], [-7.16, 0.0, 18.97], [-8.35, -3.37, 20.99], [-3.56, 5.03, 21.0], [-10.75, -5.03, 21.0], [-10.73, -0.0, 21.01], [-0.0, -0.0, 23.03], [-9.54, -1.69, 23.05], [-4.77, 1.69, 23.05], [-1.22, 1.69, 25.02], [-13.11, -1.68, 25.03], [-10.73, 0.01, 25.12], [-9.55, -6.73, 27.1], [-4.8, 1.72, 27.17], [-9.52, -1.74, 27.14], [-2.4, 3.39, 27.11], [-3.48, 0.08, 29.07], [-3.61, 5.07, 29.07], [-10.75, -5.02, 29.08], [-2.52, -1.78, 6.51], [-11.78, 1.78, 6.51], [-4.77, -3.37, 7.06], [-10.74, 0.0, 8.56], [-8.29, 1.58, 8.76], [-6.03, -1.58, 8.76], [-8.35, -3.37, 8.56], [-4.77, -3.37, 10.75], [-7.15, -5.04, 10.68], [-7.16, 5.04, 10.68], [-5.96, -1.69, 12.76], [-8.35, 1.69, 12.76], [-8.35, -3.37, 12.79], [-4.77, -3.37, 14.81], [-2.4, -1.66, 14.82], [-11.91, 1.66, 14.82], [-7.16, -0.0, 14.82], [-8.35, -3.37, 16.84], [-8.35, 1.69, 16.87], [-5.96, -1.69, 16.87], [-7.16, -5.06, 18.94], [-7.15, 5.06, 18.94], [-0.0, -0.0, 18.97], [-5.96, 3.37, 20.99], [-5.95, -1.71, 21.0], [-8.37, 1.71, 21.0], [-3.58, -0.0, 21.01], [-7.16, 0.0, 23.03], [-2.39, -1.69, 23.05], [-11.93, 1.69, 23.05], [-8.34, 1.67, 25.11], [-5.95, -1.7, 25.1], [-3.58, -0.01, 25.13], [-7.15, -0.03, 27.2], [-7.17, -5.01, 27.16], [-7.13, 5.02, 27.16], [-9.52, 3.36, 27.19], [-10.83, -0.08, 29.06], [-5.81, -1.66, 29.22], [-8.42, 1.57, 29.21], [-3.77, -0.35, 54.93], [-8.01, -3.32, 54.74], [-3.29, 1.85, 54.05], [-10.25, -3.03, 53.86], [-9.53, 3.27, 53.86], [-1.19, 1.57, 52.82], [-4.3, -1.33, 52.82], [-6.85, -3.2, 52.65], [-6.82, 5.11, 51.97], [-12.12, 1.34, 51.74], [-6.6, -0.35, 49.85], [-2.37, 2.6, 49.52], [-7.13, -2.56, 48.96], [-9.68, -4.43, 48.7], [-3.22, -0.6, 48.72], [-9.19, -2.28, 47.69], [-8.48, 4.0, 47.7], [-5.93, 5.88, 47.44], [-5.95, -2.46, 46.89], [-10.19, -5.41, 46.55], [-3.71, -0.59, 44.74], [-7.94, -3.54, 44.41], [-3.19, 1.61, 43.85], [-10.18, -3.26, 43.59], [-9.48, 3.03, 43.61], [-1.12, 1.34, 42.57], [-4.22, -1.57, 42.6], [-6.78, -3.45, 42.33], [-6.74, 4.89, 41.77], [-12.06, 1.09, 41.44], [-6.6, -0.35, 39.63], [-2.37, 2.6, 39.3], [-7.13, -2.56, 38.75], [-9.68, -4.43, 38.48], [-3.22, -0.6, 38.5], [-9.19, -2.28, 37.47], [-8.48, 4.0, 37.49], [-5.93, 5.88, 37.22], [-5.95, -2.46, 36.67], [-10.19, -5.41, 36.33], [-3.84, -0.35, 34.48], [-8.06, -3.24, 34.17], [-3.36, 1.85, 33.59], [-10.31, -2.93, 33.37], [-9.59, 3.27, 33.26], [-1.19, 1.58, 32.57], [-4.39, -1.31, 32.3], [-6.92, -3.18, 32.04], [-6.95, 5.12, 31.31], [-12.24, 1.32, 31.23], [-6.16, 3.02, 54.93], [-10.4, 0.05, 54.74], [-5.67, 5.23, 54.05], [-12.64, 0.34, 53.86], [-7.15, -0.11, 53.86], [-3.57, 4.94, 52.82], [-6.68, 2.04, 52.82], [-9.24, 0.17, 52.65], [-4.44, 1.74, 51.97], [-9.74, -2.03, 51.74], [-8.99, 3.02, 49.85], [-4.75, 5.97, 49.52], [-9.51, 0.81, 48.96], [-12.06, -1.06, 48.7], [-5.61, 2.78, 48.72], [-11.57, 1.09, 47.69], [-6.09, 0.63, 47.7], [-3.54, 2.51, 47.44], [-8.33, 0.91, 46.89], [-12.57, -2.04, 46.55], [-6.09, 2.78, 44.74], [-10.33, -0.17, 44.41], [-5.57, 4.99, 43.85], [-12.56, 0.12, 43.59], [-7.09, -0.35, 43.61], [-3.51, 4.71, 42.57], [-6.6, 1.81, 42.6], [-9.16, -0.08, 42.33], [-4.36, 1.52, 41.77], [-9.67, -2.28, 41.44], [-8.99, 3.02, 39.63], [-4.75, 5.97, 39.3], [-9.51, 0.81, 38.75], [-12.06, -1.06, 38.48], [-5.61, 2.78, 38.5], [-11.57, 1.09, 37.47], [-6.09, 0.63, 37.49], [-3.54, 2.51, 37.22], [-8.33, 0.91, 36.67], [-12.57, -2.04, 36.33], [-6.27, 3.07, 34.32], [-10.43, 0.06, 34.32], [-5.79, 5.28, 33.5], [-12.65, 0.38, 33.46], [-7.16, -0.06, 33.26], [-3.6, 4.94, 32.56], [-6.72, 2.05, 32.14], [-9.31, 0.25, 32.2], [-4.41, 1.8, 31.36], [-9.71, -1.95, 31.18]], "relaxed_positions_A": [[-9.68, -1.78, 6.51], [-4.63, 1.78, 6.51], [-11.93, -3.37, 7.06], [-3.58, 0.0, 8.56], [-1.13, 1.58, 8.76], [-13.18, -1.58, 8.76], [-5.96, 3.37, 8.56], [-11.93, -3.37, 10.75], [-4.76, 1.71, 10.68], [-9.55, -1.71, 10.68], [-13.12, -1.69, 12.76], [-1.19, 1.69, 12.76], [-5.96, 3.37, 12.79], [-2.38, 3.37, 14.81], [-9.56, -1.66, 14.82], [-4.75, 1.66, 14.82], [-4.77, 6.75, 14.82], [-5.96, 3.37, 16.84], [-1.19, 1.69, 16.87], [-13.12, -1.69, 16.87], [-4.77, 1.69, 18.94], [-9.54, -1.69, 18.94], [-7.16, 0.0, 18.97], [-8.35, -3.37, 20.99], [-3.56, 5.03, 21.0], [-10.75, -5.03, 21.0], [-10.73, 0.0, 21.01], [0.0, 0.0, 23.03], [-9.54, -1.69, 23.05], [-4.77, 1.69, 23.05], [-1.22, 1.7, 25.04], [-13.1, -1.68, 25.04], [-10.73, 0.0, 25.11], [-9.55, -6.72, 27.1], [-4.8, 1.72, 27.18], [-9.51, -1.74, 27.15], [-2.39, 3.39, 27.11], [-3.47, 0.07, 29.07], [-3.61, 5.07, 29.08], [-10.74, -5.02, 29.08], [-2.52, -1.78, 6.51], [-11.78, 1.78, 6.51], [-4.77, -3.37, 7.06], [-10.74, 0.0, 8.56], [-8.29, 1.58, 8.76], [-6.03, -1.58, 8.76], [-8.35, -3.37, 8.56], [-4.77, -3.37, 10.75], [-7.15, -5.04, 10.68], [-7.16, 5.04, 10.68], [-5.96, -1.69, 12.76], [-8.35, 1.69, 12.76], [-8.35, -3.37, 12.79], [-4.77, -3.37, 14.81], [-2.4, -1.66, 14.82], [-11.91, 1.66, 14.82], [-7.16, 0.0, 14.82], [-8.35, -3.37, 16.84], [-8.35, 1.69, 16.87], [-5.96, -1.69, 16.87], [-7.16, -5.06, 18.94], [-7.15, 5.06, 18.94], [0.0, 0.0, 18.97], [-5.96, 3.37, 20.99], [-5.95, -1.71, 21.0], [-8.37, 1.71, 21.0], [-3.58, 0.0, 21.01], [-7.16, 0.0, 23.03], [-2.39, -1.69, 23.05], [-11.93, 1.69, 23.05], [-8.33, 1.67, 25.14], [-5.95, -1.7, 25.13], [-3.58, -0.0, 25.11], [-7.14, -0.03, 27.2], [-7.16, -5.01, 27.17], [-7.12, 5.02, 27.16], [-9.51, 3.36, 27.2], [-10.83, -0.08, 29.06], [-5.8, -1.65, 29.26], [-8.42, 1.58, 29.25], [-3.78, -0.25, 54.93], [-8.03, -3.22, 54.73], [-3.3, 1.96, 54.05], [-10.26, -2.93, 53.85], [-9.54, 3.37, 53.86], [-1.2, 1.67, 52.82], [-4.31, -1.23, 52.82], [-6.87, -3.1, 52.65], [-6.83, 5.22, 51.96], [-12.13, 1.45, 51.73], [-6.62, -0.25, 49.85], [-2.38, 2.7, 49.52], [-7.14, -2.46, 48.96], [-9.69, -4.33, 48.7], [-3.23, -0.49, 48.72], [-9.2, -2.18, 47.69], [-8.49, 4.1, 47.7], [-5.94, 5.98, 47.44], [-5.96, -2.36, 46.89], [-10.2, -5.31, 46.55], [-3.72, -0.49, 44.74], [-7.96, -3.44, 44.41], [-3.2, 1.72, 43.85], [-10.19, -3.15, 43.58], [-9.49, 3.13, 43.61], [-1.14, 1.44, 42.57], [-4.23, -1.46, 42.59], [-6.79, -3.35, 42.33], [-6.76, 5.0, 41.77], [-12.07, 1.2, 41.44], [-6.62, -0.25, 39.63], [-2.38, 2.7, 39.3], [-7.14, -2.46, 38.74], [-9.69, -4.33, 38.48], [-3.23, -0.49, 38.5], [-9.2, -2.18, 37.47], [-8.49, 4.1, 37.48], [-5.94, 5.98, 37.22], [-5.96, -2.36, 36.67], [-10.2, -5.31, 36.33], [-3.84, -0.34, 34.47], [-8.07, -3.25, 34.19], [-3.37, 1.85, 33.58], [-10.31, -2.94, 33.4], [-9.6, 3.27, 33.28], [-1.22, 1.59, 32.55], [-4.38, -1.31, 32.3], [-6.94, -3.18, 32.05], [-6.93, 5.1, 31.31], [-12.25, 1.32, 31.23], [-6.17, 3.12, 54.93], [-10.41, 0.15, 54.73], [-5.69, 5.33, 54.05], [-12.65, 0.45, 53.85], [-7.16, -0.01, 53.86], [-3.58, 5.05, 52.82], [-6.69, 2.14, 52.82], [-9.25, 0.28, 52.65], [-4.45, 1.84, 51.96], [-9.75, -1.93, 51.73], [-9.0, 3.12, 49.85], [-4.76, 6.07, 49.52], [-9.53, 0.92, 48.96], [-12.07, -0.96, 48.7], [-5.62, 2.88, 48.72], [-11.59, 1.2, 47.69], [-6.11, 0.73, 47.7], [-3.56, 2.61, 47.44], [-8.34, 1.01, 46.89], [-12.58, -1.93, 46.55], [-6.1, 2.89, 44.74], [-10.34, -0.06, 44.41], [-5.58, 5.09, 43.85], [-12.57, 0.22, 43.58], [-7.11, -0.24, 43.61], [-3.52, 4.82, 42.57], [-6.61, 1.91, 42.59], [-9.17, 0.03, 42.33], [-4.37, 1.62, 41.77], [-9.69, -2.18, 41.44], [-9.0, 3.12, 39.63], [-4.76, 6.07, 39.3], [-9.53, 0.92, 38.74], [-12.07, -0.96, 38.48], [-5.62, 2.88, 38.5], [-11.59, 1.2, 37.47], [-6.11, 0.73, 37.48], [-3.56, 2.61, 37.22], [-8.34, 1.01, 36.67], [-12.58, -1.93, 36.33], [-6.28, 3.07, 34.34], [-10.44, 0.04, 34.3], [-5.79, 5.29, 33.52], [-12.65, 0.38, 33.46], [-7.17, -0.06, 33.28], [-3.63, 4.95, 32.55], [-6.74, 2.06, 32.16], [-9.32, 0.21, 32.18], [-4.42, 1.79, 31.37], [-9.72, -1.99, 31.17]], "largest_force_eV_per_A": 0.037}, "notes_on_the_results": {"warnings": ["r²SCAN all but closes Sc₂Te₃'s gap, so its edges are less sure."]}, "run_times": ["structure search with the learned potential PET-MAD and D3 (180 atoms): 368 s on 16 vCPUs (AMD EPYC).", "r²SCAN+rVV10 potentials and edges of a bulk crystal in our DFT code, 2 runs (20 atoms): 7 to 26 s each on 16 vCPUs (AMD EPYC, Intel Xeon).", "HSE06 band edges of a bulk crystal in our DFT code (20 atoms): 36 s on 60 vCPUs (AMD EPYC).", "HSE06 band edges of a bulk crystal in our DFT code (20 atoms): 35 s on 16 vCPUs (AMD EPYC).", "r²SCAN+rVV10 relaxation of a slab in our DFT code, 3 runs (80 to 180 atoms): 76 to 558 s each on 16 vCPUs (AMD EPYC, Intel Xeon).", "r²SCAN+rVV10 single point of a slab in our DFT code, 3 runs (80 to 180 atoms): 58 to 897 s each on 16 vCPUs (AMD EPYC, Intel Xeon)."]}